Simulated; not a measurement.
{"material": "I4/mcm Mo₅Si₃(110) on P4₂/mnm PbO₂(100)", "family": "metals on semiconductors and insulators", "design": {"substrate": "PbO2", "film": "Mo5Si3", "fit": 1}, "method": "Our DFT code. r²SCAN+rVV10 with PAW at 480 eV and a dipole correction, on two stoichiometric slabs that meet at one interface, in vacuum. A metal's slab is about 12 Å thick, and another's about 18 to 22 Å, or less in the densest crystals. The learned potential PET-MAD, with D3, thins the strained film, relaxes each slab's far face, and searches the placings of a few stored endings. It moves a magnetic metal, and some other magnets, only as a whole, and those thin as a usual metal does. For up to three pairs of endings, DFT then relaxes up to 6 Å on each side of the interface, with the rest of the film rigid, and the same atoms of each slab alone. The values are those of the pair with the highest work of separation less the cost of its two cuts, which is the potential's less what the bare slabs gain in DFT. Band edges are the unstrained bulk crystals' in HSE06, plus spin–orbit shifts from r²SCAN in VASP where an element is as heavy as Cu (in a magnet, only with Se, Br, Te or I). They are lined up by the atoms' potentials in each slab's middle, and followed to the interface along any field there. Where a metal's carriers enter r²SCAN's own bands, they are read just behind the relaxed atoms. The crystals were relaxed once beforehand in VASP's r²SCAN+rVV10, and PET-MAD ranked their faces.", "check_against_measurements": {"summary": "The barriers were compared with published measurements on 249 pairs, whatever face was measured and with a pair's two barriers related by its measured gap, and were 0.45 eV off for electrons and 0.53 for holes (root mean square), with the largest misses on wide gaps. Their differences between two substrates under one metal beat predicting none, though for electrons only narrowly without the gaps of over 5 eV, but those between two metals on one substrate didn't: they were 0.44 eV off against 0.38, though 70% of those measured at 0.2 eV or more had the right sign. The works were compared with those of 62 pairs, mostly from liquid drops on ceramics or glass and then raised by 28% (the median by which the solid metals' calculated surface energies exceed their liquids' measured surface tensions), and were 0.76 J/m² too high on average, most of all on nitrides, SiC and diamond, and their differences were worse than predicting none (1.04 against 0.54 J/m²). The dipole is unchecked. Where two metals' barriers were calculated to differ by 0.65 eV or more, the measured difference was typically a third of that, so a ranking of metals is the calculation's, and may not hold in real contacts. The 25 electron barriers that were calculated at 0.6 eV or less, with 1.5 eV or more for holes, were 0.5 eV too low on average. About a fifth of the library was added after this comparison: most of its magnets, ordered alloys and semimetals, every crystal of over 24 atoms, and those with Pr, Nd or a noble gas. Eleven electron barriers with those metals, seven of them Cr's, were then 0.77 eV off, or 0.43 without Cr on BN, which was 2.2 eV too low. Three more were stopped unfinished.", "properties": {"electron barrier": {"bar": "missed, with an error in a change of substrate of 0.63 eV, against a bar of 0.40 and 1.31 for predicting no change", "least_change_taken_as_resolved": "0.65 eV"}, "hole barrier": {"bar": "missed, with an error in a change of substrate of 0.80 eV, against a bar of 0.40 and 1.71 for predicting no change", "least_change_taken_as_resolved": "0.8 eV"}}, "failed": {"a barrier's change between two metals on one substrate": "an error of 0.44 eV, against a bar of 0.40 and 0.38 for predicting no change", "work of separation": "an error in a change of 1.04 J/m², against a bar of 0.45 and 0.54 for predicting no change"}}, "known_limit": "Against measurements of liquid metals on crystals with a gap, this method's works of separation did worse than predicting no change. They are those of ideal, clean faces, and can be many times the measured ones, above all on diamond, SiC and nitrides.", "no_result": "PbO₂ has no gap in HSE06 with spin–orbit coupling.", "run_times": ["r²SCAN+rVV10 potentials and edges of a bulk crystal in our DFT code (6 atoms): 19 s on 16 vCPUs (Intel Xeon).", "HSE06 band edges of a bulk crystal in our DFT code (6 atoms): 9 s on 16 vCPUs (AMD EPYC).", "structure search with the learned potential PET-MAD and D3 (172 atoms): 532 s on 16 vCPUs (AMD EPYC)."]}